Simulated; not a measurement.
{"film": "amorphous In–Ga oxide (In:Ga = 1:2)", "defect": "one H in an oxygen vacancy", "series": "Single H atoms in oxygen vacancies in amorphous In–Ga oxide (In:Ga = 1:2), from site to site", "method": "Plane-wave PAW DFT in our DFT code, at the one k-point (¼, ¼, ¼) and at the film's own fixed lattice. r²SCAN found the structures, with the middle of a smooth cutoff at 330 eV in the searches and then at 540 eV. HSE06, DD-PBE0 and HISS are single points at those structures, at 510 eV. DD-PBE0 has 1/ε∞ = 0.284 of exact exchange, by the film's calculated ε∞, and HISS is a double range-separated hybrid. An even number of electrons was relaxed without spin, and then tested for a lower magnetic state in r²SCAN, but in the hybrids only at saddles with a narrow gap. \"HSE06, relaxed\" is no single point, but has each structure converged again in HSE06. At each charge DFT relaxed starting structures about the site, and for a full shell that stayed there a learned potential proposed more. The lowest form at the site was taken, which needn't be the lowest in the cell. Where hops were searched, it then settled, step by step, into any lower minimum that it reaches with its electrons kept, either over less than 0.2 eV or, if that minimum is no hop away, by a way no higher than its lowest hop. Values are for the settled form unless they say otherwise. Only forms with the H on metal were searched, and a hydroxyl beside trapped electrons may lie lower. Further electrons count as the defect's if a metal within 4.2 Å of the H has a good share of them, so their trap may be a new bond beside it. Some starts at −1 moved metals or an O by 1 to 3 Å to make room for one, and how fast such a form arises is unknown. The learned potential followed up only the first round of those starts, and only where that gave a new or lower form. A hop moves an O or H by over 1.5 Å to another site, or changes what an H is bonded to. It keeps any trapped electrons at every minimum and saddle on its way, and in r²SCAN has a barrier back of at least 0.15 eV. Its barrier is r²SCAN's highest saddle over the start, with no zero-point energy or correction for images. Where it has several, those within 0.1 eV of that one were tested too, and some lower ones, as where its prefactor is large. Its rate adds the waiting time over any of them that lengthens the wait by a quarter or more in some method. An untested one may still be the slowest. A rate is along that one way, and counts no time in any minimum but the start. A hop's end may fall further. A single hop may be undone, so these aren't the activation energies of diffusion. Climbing-image nudged elastic bands (NEBs) ran towards the likeliest neighbouring minima. A saddle was sought at each hump, and any that converged was relaxed down both sides, until saddles, or NEBs with no hump, joined the two ends, or a few rounds had run. The lowest hops found are given, with each sort of end in turn. Rates are from harmonic transition-state theory with quantum modes and no thermal expansion, times Skodje and Truhlar's tunnelling factor for a parabolic barrier. A prefactor is one saddle's rate divided by exp(−barrier/kT), so it includes the zero-point energy, which the barrier leaves out. Every method's rate has r²SCAN's prefactor, in which any other mode within 15 cm⁻¹ of zero counts as 15. The modes are the whole cell's, at the lower cutoff. Structures and charges are r²SCAN's. In, Ga and Zn count as bonded to O within 2.65, 2.35 and 2.5 Å, and to H within 2.45, 2.2 and 2.25. A bond to O is broken or made if it passes that by 0.15 Å on both sides. Coordinates are in Å from the O, the vacant site, the H or the middle of two H.", "film's_making": "The film is modelled by 8 cubic, periodic and stoichiometric cells of 180 atoms, with no surface and no hydrogen of their own. A learned potential cooled each from a melt, at 10 K/ps from 1,900 to 700 K, at no pressure. r²SCAN relaxed the cells to zero pressure, though a cube keeps a shear stress of about 1 GPa, and aged them: it put a vacancy (neutral, and +2) or a proton at each O, or a hydride beside each metal atom, relaxed, undid that and relaxed again, and kept any form that was over 0.04 eV lower with no O–O or metal–metal bond. A wider search can still find lower ones. A sputtered or ALD film isn't made so, and its structure may differ.", "known_errors": "At 34 sites r²SCAN's search was repeated with twice the effort and another seed. Of their 50 lowest barriers, 37 stayed within 0.05 eV. The rest moved by a median of 24%, and three several-fold, mostly as the defect began in another form. At the full cutoff and with opposite finite differences, 12 hops' r²SCAN prefactors moved by 0.08 of a decade (root mean square; 20%), but the harmonic approximation itself wasn't tested. Converged again in cells eight times as large, in r²SCAN at the lower cutoff, 61 barriers moved by 0.10 eV (root mean square; 12% of their mean), and most where the defect rearranges the film widely. Nine more had saddles whose filled level lay over r²SCAN's conduction edge or within 0.3 eV of it, and at least four of those ionised. Even with their electrons kept at the defect, the nine fell by 25% on average (17% in HSE06 at those structures), and two by over 75%. At the same structures, 31 r²SCAN barriers differed in VASP by 0.05 eV (root mean square; 6%). Against the RPA at the same structures, 36 barriers of defects with H were on average 12% lower in r²SCAN, and 7 to 8% in HSE06 and DD-PBE0, while HISS's scattered by 12%. For 24 of bare vacancies, the root mean square difference was 5% in HSE06 and DD-PBE0, 10% in r²SCAN and 14% in HISS.", "lab_check": "We found no measured barrier or rate that is known to be this defect's, so these values are unchecked. Models of films' anneals and transistors' drift that were built on like calculations have missed their tests against measurements.", "cell": {"atoms": "In24 Ga48 O108", "side_Å": 13.02, "film's_density_g/cm³": 5.82}, "site": "cell 1, site 140 (In2Ga2), an O that was chosen at random, apart from its cell's others", "charges": [{"charge": "+1", "start": {"vacant_O_site_in_the_perfect_film": {"its_metals_(and_how_many_O_each_has)": "Ga at 1.89 Å (5 O), Ga at 2.10 Å (5 O), In at 2.21 Å (5 O), In at 2.24 Å (5 O)", "Bader_charge_e": -1.29, "electron's_potential_energy_over_the_mean_at_O_eV": -0.11}, "hydrogen_is": "H on metal", "hydrogen": [{"nearest_O_Å": 2.509, "its_metals": "In at 1.85 Å (4 O), Ga at 1.87 Å (5 O)", "Bader_charge_e": -0.48}]}, "search": "36 relaxations at neighbouring places, 31 NEBs and 37 saddles", "hops": [{"hop": "from H on metal to a hydroxyl", "saddles_on_the_way": 3, "H_moves_Å": [2.01], "film's_change": {"furthest_move": "O by 0.88 Å", "move_over_0.5_Å": "6 O, 3 Ga and 1 In", "bonds_broken": "1 In–O and 5 Ga–O", "bonds_made": "1 In–O and 3 Ga–O"}, "saddle": {"its_unstable_mode_moves_most": "H", "hydrogen": [{"nearest_O_Å": 1.515, "its_metals": "In at 1.81 Å (4 O)", "Bader_charge_e": -0.03}], "atoms_within_3.5_Å_of_the_moving_H_xyz": "H 0.00 0.00 0.00; O -1.39 0.56 0.24; In 1.78 -0.26 -0.23; Ga -2.04 -1.17 0.51; O -0.98 -1.57 1.96; O -0.81 -0.41 -2.63; In -1.61 2.14 -1.11; O 2.30 1.43 1.16; O 2.03 0.38 -2.28; O 2.14 -1.24 2.01; Ga 0.55 0.76 -3.25; Ga -0.12 -2.16 -2.61", "imaginary_wavenumber_cm⁻¹": 637}, "end": {"hydrogen_is": "a hydroxyl", "hydrogen": [{"nearest_O_Å": 0.975, "next_O_Å": 2.57, "between_those_O_Å": 2.8, "nearest_O's_metals": "Ga at 1.99 Å (5 O), In at 2.27 Å (6 O)", "Bader_charge_e": 0.54}], "trapped_electrons": {"of_the_highest_filled_level": "In with 4 O has 29% (and gains 0.86 e)"}}, "end_over_the_start_eV": {"r²SCAN": 0.1, "HSE06": 0.16, "DD-PBE0": 0.24, "HISS": 0.46, "HSE06, relaxed": 0.11}, "barrier_eV": {"r²SCAN": 0.9, "HSE06": 0.94, "DD-PBE0": 0.97, "HISS": 1.06, "HSE06, relaxed": 0.91}, "barrier's_range_across_methods": {"eV": 0.16, "percent_of_their_mean": 16}, "zero-point_change_eV": -0.09, "rates": {"100 °C": {"prefactor_THz": 1400.0, "log10_of_the_rate_per_second": {"r²SCAN": 2.9, "HSE06": 2.5, "DD-PBE0": 2.0, "HISS": 0.8, "HSE06, relaxed": 2.8}, "range_in_decades": 2.1, "H's_rate_over_D's": 2.0}, "250 °C": {"prefactor_THz": 840.0, "log10_of_the_rate_per_second": {"r²SCAN": 6.2, "HSE06": 5.9, "DD-PBE0": 5.5, "HISS": 4.7, "HSE06, relaxed": 6.1}, "range_in_decades": 1.5, "H's_rate_over_D's": 1.6}, "400 °C": {"prefactor_THz": 670.0, "log10_of_the_rate_per_second": {"r²SCAN": 8.1, "HSE06": 7.8, "DD-PBE0": 7.5, "HISS": 6.9, "HSE06, relaxed": 8.0}, "range_in_decades": 1.2, "H's_rate_over_D's": 1.4}}}, {"hop": "H moves among the metals", "saddles_on_the_way": 1, "at_the_highest": "a rearrangement on the way", "H_moves_Å": [1.57], "film's_change": {"furthest_move": "O by 1.83 Å", "move_over_0.5_Å": "3 O and 1 Ga", "bonds_broken": "3 Ga–O", "bonds_made": "2 In–O and 3 Ga–O"}, "saddle": {"its_unstable_mode_moves_most": "O", "hydrogen": [{"nearest_O_Å": 2.384, "its_metals": "Ga at 1.69 Å (3 O), Ga at 1.74 Å (4 O)", "Bader_charge_e": -0.46}], "moving_O's_metals": "In at 2.03 Å (6 O), In at 2.08 Å (6 O)", "atoms_within_3.5_Å_of_the_moving_O_xyz": "O 0.00 0.00 0.00; In -1.34 0.54 -1.43; In -0.33 -1.52 1.38; H 1.41 2.16 -0.18; Ga 1.90 -1.56 -0.99; Ga 0.15 2.60 0.86; O 0.71 -2.73 -0.16; O 2.71 0.14 -0.92; O 0.40 0.81 -2.72; Ga 1.79 1.62 -1.78; O -3.09 -0.12 -0.31; O 1.65 -1.05 2.45; O -1.39 2.70 -1.09; O -0.86 -0.48 3.09; O 1.03 2.06 2.38; O -1.58 2.53 1.59; O -1.92 -1.91 -2.11; O -2.09 -2.69 0.38", "imaginary_wavenumber_cm⁻¹": 147}, "end": {"hydrogen_is": "H on metal", "hydrogen": [{"nearest_O_Å": 2.431, "its_metals": "Ga at 1.59 Å (3 O), Ga at 1.90 Å (4 O)", "Bader_charge_e": -0.44}]}, "end_over_the_start_eV": {"r²SCAN": 0.67, "HSE06": 0.72, "DD-PBE0": 0.72, "HISS": 0.75, "HSE06, relaxed": 0.72}, "barrier_eV": {"r²SCAN": 1.02, "HSE06": 1.11, "DD-PBE0": 1.12, "HISS": 1.21, "HSE06, relaxed": 1.11}, "barrier's_range_across_methods": {"eV": 0.19, "percent_of_their_mean": 17}, "zero-point_change_eV": -0.03, "rates": {"100 °C": {"prefactor_THz": 15.0, "log10_of_the_rate_per_second": {"r²SCAN": -0.6, "HSE06": -1.7, "DD-PBE0": -2.0, "HISS": -3.2, "HSE06, relaxed": -1.8}, "range_in_decades": 2.6, "H's_rate_over_D's": 0.9}, "250 °C": {"prefactor_THz": 15.0, "log10_of_the_rate_per_second": {"r²SCAN": 3.4, "HSE06": 2.5, "DD-PBE0": 2.3, "HISS": 1.5, "HSE06, relaxed": 2.5}, "range_in_decades": 1.8, "H's_rate_over_D's": 1.0}, "400 °C": {"prefactor_THz": 14.0, "log10_of_the_rate_per_second": {"r²SCAN": 5.5, "HSE06": 4.9, "DD-PBE0": 4.8, "HISS": 4.1, "HSE06, relaxed": 4.9}, "range_in_decades": 1.4, "H's_rate_over_D's": 1.0}}}, {"hop": "from H on metal to a hydroxyl", "saddles_on_the_way": 2, "H_moves_Å": [2.6], "film's_change": {"furthest_move": "In by 0.66 Å", "move_over_0.5_Å": "1 In, 2 O and 1 Ga", "bonds_broken": "1 Ga–O", "bonds_made": "1 In–O and 2 Ga–O"}, "saddle": {"its_unstable_mode_moves_most": "H", "hydrogen": [{"nearest_O_Å": 1.486, "its_metals": "In at 1.80 Å (3 O)", "Bader_charge_e": 0.02}], "atoms_within_3.5_Å_of_the_moving_H_xyz": "H 0.00 0.00 0.00; O 1.26 -0.73 -0.27; In -0.71 1.59 0.46; O -1.11 -2.14 -0.91; O -0.69 0.08 -2.50; Ga 0.74 -2.20 -1.24; O 0.37 0.07 2.66; Ga 1.81 -1.01 1.85; Ga -2.18 -0.67 -1.63; Ga 2.89 0.21 -0.61; O -0.29 2.69 -1.28; In -1.09 -1.41 2.49; O 2.72 0.59 1.32; O 0.55 -2.51 1.88; O 0.27 2.92 1.80; O 2.63 2.06 -1.00", "imaginary_wavenumber_cm⁻¹": 896}, "end": {"hydrogen_is": "a hydroxyl", "hydrogen": [{"nearest_O_Å": 1.018, "next_O_Å": 1.63, "between_those_O_Å": 2.6, "nearest_O's_metals": "Ga at 1.88 Å (4 O), Ga at 1.98 Å (5 O), In at 2.61 Å (3 O)", "Bader_charge_e": 0.63}], "trapped_electrons": {"of_the_highest_filled_level": "In with 3 O has 35% (and gains 0.98 e), Ga with 5 O has 4% (and gains 0.06 e)", "closest_of_those_metals": "In–Ga at 3.24 Å, against 3.35 in the perfect film"}}, "end_over_the_start_eV": {"r²SCAN": 0.34, "HSE06": 0.22, "DD-PBE0": 0.27, "HISS": 0.43, "HSE06, relaxed": 0.21}, "barrier_eV": {"r²SCAN": 1.6, "HSE06": 1.61, "DD-PBE0": 1.66, "HISS": 1.8, "HSE06, relaxed": 1.6}, "barrier's_range_across_methods": {"eV": 0.2, "percent_of_their_mean": 12}, "zero-point_change_eV": -0.08, "rates": {"100 °C": {"prefactor_THz": 1400.0, "log10_of_the_rate_per_second": {"r²SCAN": -6.5, "HSE06": -6.6, "DD-PBE0": -7.2, "HISS": -9.2, "HSE06, relaxed": -6.4}, "range_in_decades": 2.7, "H's_rate_over_D's": 2.3}, "250 °C": {"prefactor_THz": 780.0, "log10_of_the_rate_per_second": {"r²SCAN": -0.6, "HSE06": -0.6, "DD-PBE0": -1.1, "HISS": -2.5, "HSE06, relaxed": -0.5}, "range_in_decades": 1.9, "H's_rate_over_D's": 1.8}, "400 °C": {"prefactor_THz": 620.0, "log10_of_the_rate_per_second": {"r²SCAN": 2.8, "HSE06": 2.7, "DD-PBE0": 2.4, "HISS": 1.3, "HSE06, relaxed": 2.8}, "range_in_decades": 1.5, "H's_rate_over_D's": 1.6}}}]}], "note_on_the_runs": "A run of rough relaxations has up to four, with the time of all and the steps of the longest.", "run_times": ["rough r²SCAN relaxations of a search, in our DFT code, 9 runs (180 atoms): 501 to 1,470 s each on 4 vCPUs (AMD EPYC, Intel Xeon).", "rough r²SCAN bands, with their saddles and descents, in our DFT code, 19 runs (180 atoms): 130 to 2,906 s each on 8 vCPUs (AMD EPYC, Intel Xeon).", "rough r²SCAN bands, with their saddles and descents, in our DFT code, 12 runs (180 atoms): 658 to 6,587 s each on 4 vCPUs (AMD EPYC, Intel Xeon).", "r²SCAN saddle search and single point, in our DFT code, 3 runs (180 atoms): 619 to 853 s each on 8 vCPUs (Intel Xeon).", "single points in HSE06, DD-PBE0, HISS, with the search for lower states, in our DFT code, 6 runs (180 atoms): 48 to 58 s each on one H100.", "HSE06 saddle search and single point, in our DFT code, 3 runs (180 atoms): 28 to 41 s each on one H100.", "r²SCAN relaxation and single point, in our DFT code, 3 runs (180 atoms): 622 to 800 s each on 8 vCPUs (Intel Xeon).", "HSE06 relaxation and single point, in our DFT code, 3 runs (180 atoms): 25 to 28 s each on one H100.", "the whole cell's rough r²SCAN force constants, by finite differences, in our DFT code, 4 runs (180 atoms): 202 to 222 s each on one H100."]}